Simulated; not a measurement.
{"formula": "La5RhSi2", "space_group": "Pnma", "property": "orbital make-up of the electronic states", "method": {"name": "r²SCAN, with Löwdin's projections of the states", "program": "our DFT code", "known_error": "In our tests on 61 crystals, our DFT code and VASP agreed within 0.05 eV on a centre and 1 point on a share nine times in ten, but another choice of orbitals often changes a share by 10 to 60% of itself, and typically moves a centre by 0.1 eV, or by 0.3 for an early metal's d and 0.7 for a metal's p."}, "notes": ["Our DFT code projects the states on free atoms' orbitals, made orthogonal by Löwdin's method, and our own script averages over energy, so counts and shares are approximate.", "A shell's centre is the mean energy of the middle 80% of its filled states, over all its element's atoms, and its marks are the means around their 10% and 90% points. Its count includes its share of the bonds, so a formally empty shell has one too.", "Energies are from the Fermi level, and states are counted down to −12 eV, or −17 for La 5d and Si 3p. A shell may have gaps between its marks, so its centre is a mean and needn't be a level. Weight in a distant band can pull a mark far out, and the centre too.", "Densities of states are of both spins, and are converged to about 5%, except beside narrow peaks and in dips. Those at the Fermi level are averaged over about 0.1 eV, so beside a steep edge they take in its tail.", "The rest of the states lies in shells that aren't named, such as most elements' outer s, or in no orbital, as between the atoms. Most metals' empty p shells aren't projected on, so their neighbours' counts and shares take in part of that weight.", "The d shell of La is wide enough to take in part of the neighbours' states, so its weight in the filled states and at the Fermi level can be too high.", "The f shell of La is empty in the free atom, so its count is mixed in from other states, and its weight in the filled states and at the Fermi level depends much on the projection."], "caution": "The crystal's structure or ground state is in some doubt; see the notes after the results.", "values": {"filled_shells": {"La 5d": {"electrons_per_atom": 2.1, "centre_eV": -1.74, "lower_mark_eV": -4.6, "upper_mark_eV": -0.3}, "La 4f": {"electrons_per_atom": 0.2, "centre_eV": -1.53, "lower_mark_eV": -3.4, "upper_mark_eV": -0.2}, "Rh 4d": {"electrons_per_atom": 8.2, "centre_eV": -2.88, "lower_mark_eV": -3.2, "upper_mark_eV": -2.2}, "Si 3p": {"electrons_per_atom": 3.0, "centre_eV": -1.55, "lower_mark_eV": -2.6, "upper_mark_eV": -0.7}}, "states_at_the_fermi_level_per_eV_per_atom": 0.63, "mean_states_per_eV_per_atom_in_ranges_from_the_fermi_level": {"−1.5 to 0 eV": 0.79, "−0.3 to 0 eV": 0.64, "0 to 0.3 eV": 0.66, "0 to 1.5 eV": 1.07}, "shares_at_the_fermi_level_percent": {"La 5d": 71, "La 4f": 7, "Si 3p": 7, "Rh 4d": 3, "the rest": 12}, "states_at_the_fermi_level_per_eV_per_atom_of_its_element": {"La 5d": 0.72, "La 4f": 0.072, "Rh 4d": 0.15, "Si 3p": 0.17}}, "structure": {"cell": {"a": 12.662, "b": 8.954, "c": 8.142}, "sites": [["La", "4c", 0.0006, 0.25, 0.0371], ["La", "4c", 0.2162, 0.25, 0.3247], ["La", "4c", 0.2917, 0.25, 0.8417], ["La", "8d", 0.0721, 0.0279, 0.6794], ["Rh", "4c", 0.4825, 0.25, 0.0693], ["Si", "8d", 0.1717, 0.5045, 0.0525]], "relaxed_in": "r²SCAN", "starting_structure": "a guess, made by putting other elements into another crystal's structure, and relaxing or resizing it with learned potentials"}, "ground_state": {"method": "r²SCAN", "program": "our DFT code", "energy_above_hull_meV_per_atom": 0, "magnetic_order": "none"}, "notes_on_the_results": {"notes": ["Within 1.5 eV of the Fermi level the density of states, per eV and atom and averaged over about 0.1 eV, is highest (1.33) at +0.70 eV. Within 1.5 eV of the Fermi level it is lowest (0.53) at −0.40 eV.", "The remaining notes are on the crystal's structure and ground state.", "The crystal's relaxation moved far from the starting structure."]}, "run_times": {"this_property": ["Our DFT code, r²SCAN single point with density of states (32 atoms, 60 k-points, 384-point k-mesh for the density of states): 7.2 min on 16 vCPUs (Intel Xeon)."]}}